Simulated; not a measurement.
{"formula": "KFePt3O8", "space_group": "Cm", "property": "effective masses", "method": {"name": "r²SCAN without spin–orbit coupling or phonons, as the bare bands' conductivity masses, averaged over each edge's carriers at 300 K", "program": "The DFT code and BoltzTraP2 26.3.1"}, "notes": ["A carrier's mass is the harmonic mean over directions.", "The distance to the next band is the least at one k-point, among the states within 0.1 eV of the edge.", "The masses are averaged over magnetic domains.", "Spin–orbit coupling on its heavy atoms can change the masses markedly.", "The moments are held in their order, which a real crystal may have lost at 300 K. Another order, even of nearly the same energy, can halve or double a heavy mass.", "Values are capped at 50 mₑ. A heavier mass is only rough, and the interpolation's noise can make it far too light.", "The remaining notes are on the crystal's structure and ground state.", "r²SCAN can choose the wrong magnetic order, or give one to a crystal that really has none."], "caution": "Some of these results are doubtful; see the notes after them.", "structure": {"cell": {"a": 13.96, "b": 3.115, "c": 9.652, "beta": 131.58}, "sites": [["K", "2a", 0, 0, 0], ["Fe", "2a", 0.3343, 0, 0.184], ["Pt", "2a", 0.1342, 0, 0.4623], ["Pt", "2a", 0.6581, 0, 0.8142], ["Pt", "2a", 0.8513, 0, 0.5297], ["O", "2a", 0.0402, 0, 0.7406], ["O", "2a", 0.2815, 0, 0.919], ["O", "2a", 0.3498, 0, 0.3992], ["O", "2a", 0.3347, 0, 0.6513], ["O", "2a", 0.6565, 0, 0.3481], ["O", "2a", 0.6092, 0, 0.565], ["O", "2a", 0.7057, 0, 0.0596], ["O", "2a", 0.9475, 0, 0.2572]], "relaxed_in": "r²SCAN", "starting_structure": "a guess, made by putting other elements into another crystal's structure, and relaxing or resizing it with learned potentials"}, "values": {"electron_mass_mₑ": 9.8, "electron_masses_by_direction_mₑ": {"at 19° from a": 6.9, "at 19° from the normal to the ab plane": 12, "along b": 13}, "electron_density_of_states_mass_mₑ": 14, "effective_density_of_conduction_states_at_300_K_per_cm3": 1.3e+21, "distance_to_the_next_conduction_band_of_its_spin_eV": 0.01, "hole_mass_mₑ": 5.9, "hole_masses_by_direction_mₑ": {"along b": 2.1, "at 13° from c": "over 50", "at 13° from the normal to the bc plane": "over 50"}, "hole_density_of_states_mass_mₑ": 9.4, "effective_density_of_valence_states_at_300_K_per_cm3": 7.2e+20, "distance_to_the_next_valence_band_of_its_spin_eV": 0.1}, "ground_state": {"method": "r²SCAN", "program": "dft", "energy_above_hull_meV_per_atom": 0, "magnetic_order": "antiferromagnetic"}, "notes_on_the_results": {"notes": ["Holes: 2.06 mₑ along b, 76 at 13° from c and 110 at 13° from the normal to the bc plane, with a harmonic mean of 5.91. Their density-of-states mass, with all bands and valleys, is 9.40 mₑ. At the edge's own wavevector, the next band of its spin lies 0.37 eV lower. Among the states within 0.1 eV of the edge, that vertical distance falls to about 0.10 eV.", "The gap of these bands, 1.32 eV, is well under HSE06's, 2.87, but HSE06 can overstate the gaps of such compounds, so either may be the nearer.", "The magnetic cell is twice as large as the crystal's primitive cell. That folds the bands, so the next band can be the same one, brought from another wavevector.", "The remaining notes are on the crystal's structure and ground state.", "The crystal's relaxation moved far from the starting structure.", "Without a U, the gap in r²SCAN of a compound with moments on an open d shell can be several times too narrow."], "on_the_method": {"known_error": "We have no test on magnets or on bands as narrow as its electrons' and holes', whose masses depend strongly on the functional, and whose real carriers often hop as small polarons."}}, "run_times": {"this_property": ["r²SCAN single point with band energies, 5 runs (26 atoms, 140 k-points, spin-polarised): from 28 s (bands at 14 k-points) to 5.2 min (bands at 299 k-points) on 16 vCPUs, summing to 12 min.", "BoltzTraP2, band interpolation and Boltzmann transport (26 atoms, 18 bands, 361 irreducible k-points): 8 s on 4 vCPUs (AMD EPYC).", "Together these used 3.2 vCPU-hours."]}}